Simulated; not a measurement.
{"subject": "Diffusion of O along the Σ19 (116)[1-10] symmetric tilt boundary of W (bcc)", "series": ["Solutes and the host's own atoms diffusing along the Σ19 (116)[1-10] symmetric tilt boundary of W (bcc), in which the moving element changes", "Diffusion of O along grain boundaries of W (bcc), in which the boundary changes", "Diffusion of O along the Σ19 (116)[1-10] symmetric tilt boundary of metals, in which the host changes"], "method": "Plane-wave PAW r²SCAN, at a cutoff of 540 eV, with no spin–orbit coupling, zero-point energy, tunnelling or entropy. The periodic cell has 100 sites and one defect, 8.2 Å from its images. Its size is fixed, as are the atoms at its second boundary, 13.2 Å away. The perfect crystal's cell has 128 sites, and meshes that are about as dense. A learned potential proposed the defect's forms and the hops between them, some of several atoms at once, within about 4.5 Å of the boundary. An optimiser of ours then relaxed on r²SCAN's forces the forms that might be lowest, and the forms and saddles of the lowest routes, aiming at 0.03 eV/Å, on 6 k-points and with a Gaussian smearing of 0.25 eV. Those runs had no spin. Hops in which atoms pass from site to site in a ring round the cell were left out. Each relaxed hop was traced from end to end, in steps that move no atom by more than about 1 Å, so a short one may have no points but its ends and its top. No frequencies were calculated. Each energy is a single point on 33 k-points, with a search for lower electronic states, extrapolated from a smearing of 0.15 eV. There the program solves a few k-points and interpolates to the rest, and the search's trials take a coarser mesh. The other methods are such single points on r²SCAN's deciding structures, on 33 k-points, scaled to their own volume of W: PBEsol (510 eV, lengths × 0.9952) and RPBE (510 eV, lengths × 1.0091). Lengths, charges and moments are r²SCAN's. A route is a chain of hops that carries O on without end, at least partly along the named direction, and its migration barrier is its highest point over that defect's lowest form. Each activation energy counts from the lowest state in its own cell, so where the boundary binds the mover it can have a higher one than the crystal and still carry more. An activation energy adds the cost of forming that defect from the lowest state of O in the same cell, with the host's atoms taken from or given to the perfect crystal. O was made to travel only as an interstitial.", "known_errors": "In random cases without a gap, a second search, twice as hard and on another potential, changed the easiest direction's value by 0.03 eV on average (2% of the mean value), and by over 0.1 eV in 4 of 32, and the other direction's by 0.02 eV on average (1% of the mean value), and by over 0.1 eV in 3 of 32. In tests, mostly of metals' grain boundaries, a new search in a cell of about twice the area changed the easiest direction's value by 0.15 eV on average (8% of the mean value), and by over 0.1 eV in 7 of 12, and the other direction's by 0.13 eV on average (6% of the mean value), and by over 0.1 eV in 3 of 11. One ordered boundary or interface at 0 K isn't a real one, which is more disordered and has many routes.", "lab_check": "This sort missed its lab check, of activation energies in metals. Differences between guests in one metal were off by 0.41 eV, or 148% of their measured size. Differences between metals' self-diffusion were off by 0.50 eV, or 54% of their measured size. Most guests' measurements are of the triple product, which includes segregation, and were compared with the route's top over the guest in the perfect crystal. The median of three of our higher-energy boundaries stood for a polycrystal. Each was taken in its easiest direction, though a real polycrystal needs the harder ones too.", "clean_boundary": {"method": "r²SCAN", "crystal": "bcc", "sigma": 19, "disorientation_deg": 26.53, "energy_J_m2": 2.741, "excess_volume_A": 0.34, "work_of_separation_J_m2": 5.56, "roomiest_hole_radius_A": 2.26, "roomiest_hole_radius_in_the_bulk_A": 1.77, "repeat_in_coincidence_cells": 1, "found_by": "A search of 2,143 trials on interatomic potentials, ranked by the learned PET-MAD, varied the grains' slide, the boundary's number of atoms and its repeat, at the crystal's composition. r²SCAN relaxed the lowest candidates, and this is the lowest of those that ended soundly, or the simplest that ties with it."}, "in_the_perfect_crystal": [{"defect": "O on a site", "searched": {"PET-MAD": {"starts": 5, "forms": 1}, "r²SCAN": {"forms": 1}}, "forms": [{"form": "A", "O": {"neighbours_A": {"W": [2.05, 2.21, 2.21, 2.21, 2.21]}, "next_atom_beyond_those_A": 3.44, "Voronoi_volume_A3": 13.7, "from_the_nearest_W_site_A": 1.29, "Bader_charge_e": -1.23}, "over_the_lowest_form_eV": {"r²SCAN": 0.0}}], "lowest_form_over_the_lowest_state_of_O_here_eV": {"r²SCAN": 0.28, "PBEsol": 0.25, "RPBE": 0.18}}, {"defect": "O as an interstitial", "searched": {"PET-MAD": {"starts": 22, "forms": 2, "paths": 61}, "r²SCAN": {"forms": 1, "paths": 6, "further_tops_looked_at": 6}}, "forms": [{"form": "A", "O": {"neighbours_A": {"W": [1.95, 1.95, 1.95, 1.96]}, "next_atom_beyond_those_A": 2.91, "Voronoi_volume_A3": 10.2, "Bader_charge_e": -1.31}, "over_the_lowest_form_eV": {"r²SCAN": 0.0}}], "lowest_form_over_the_lowest_state_of_O_here_eV": {"r²SCAN": 0.0, "PBEsol": 0.0, "RPBE": 0.0}, "main_hops": [{"hop": 1, "between_forms": ["A", "A"], "atoms_that_move_A": [["O", 1.12]], "O_at_the_top": {"neighbours_A": {"W": [1.92, 1.92, 2.01, 2.27, 2.28]}, "next_atom_beyond_those_A": 2.69, "Voronoi_volume_A3": 10.0, "Bader_charge_e": -1.32}, "top_over_its_two_ends_eV": {"r²SCAN": [0.17, 0.17]}, "top_over_the_lowest_form_eV": {"r²SCAN": 0.17}}], "lowest_route_in_any_direction": {"hops_in_a_repeat": 3, "repeat_A": 2.74, "highest_hop": 1, "migration_barrier_eV": {"r²SCAN": 0.17, "PBEsol": 0.2, "RPBE": 0.21}}}], "at_the_boundary": [{"defect": "O on a site", "searched": {"PET-MAD": {"starts": 33, "forms": 17}, "r²SCAN": {"forms": 1}}, "forms": [{"form": "A", "O": {"height_A": 0.5, "neighbours_A": {"W": [2.0, 2.0, 2.21, 2.23]}, "next_atom_beyond_those_A": 2.74, "Voronoi_volume_A3": 14.6, "from_the_nearest_W_site_A": 1.68, "Bader_charge_e": -1.25}, "over_the_lowest_form_eV": {"r²SCAN": 0.0}}], "lowest_form_over_the_lowest_state_of_O_here_eV": {"r²SCAN": 0.96, "PBEsol": 0.95, "RPBE": 0.88}}, {"defect": "O as an interstitial", "searched": {"PET-MAD": {"starts": 122, "forms": 66, "paths": 791}, "r²SCAN": {"forms": 13, "paths": 14, "further_tops_looked_at": 48}}, "forms": [{"form": "A", "O": {"height_A": 0.28, "neighbours_A": {"W": [2.01, 2.02, 2.06, 2.07]}, "next_atom_beyond_those_A": 3.23, "Voronoi_volume_A3": 13.3, "Bader_charge_e": -1.27}, "over_the_lowest_form_eV": {"r²SCAN": 0.0}}, {"form": "B", "O": {"height_A": 0.61, "neighbours_A": {"W": [2.08, 2.1, 2.13, 2.16, 2.2]}, "next_atom_beyond_those_A": 3.13, "Voronoi_volume_A3": 12.5, "Bader_charge_e": -1.27}, "over_the_lowest_form_eV": {"r²SCAN": 0.13}}, {"form": "C", "O": {"height_A": 0.39, "neighbours_A": {"W": [2.04, 2.08, 2.08, 2.11]}, "next_atom_beyond_those_A": 3.19, "Voronoi_volume_A3": 13.7, "Bader_charge_e": -1.26}, "host_atoms_well_off_their_sites": 1, "over_the_lowest_form_eV": {"r²SCAN": 0.42}}, {"form": "D", "O": {"height_A": 0.49, "neighbours_A": {"W": [2.07, 2.08, 2.23, 2.25]}, "next_atom_beyond_those_A": 2.96, "Voronoi_volume_A3": 13.3, "Bader_charge_e": -1.25}, "over_the_lowest_form_eV": {"r²SCAN": 0.75}}, {"form": "E", "O": {"height_A": 1.11, "neighbours_A": {"W": [2.06, 2.18, 2.19, 2.24, 2.25, 2.69]}, "next_atom_beyond_those_A": 3.21, "Voronoi_volume_A3": 11.8, "Bader_charge_e": -1.29}, "over_the_lowest_form_eV": {"r²SCAN": 1.03}}, {"form": "F", "O": {"height_A": 1.34, "neighbours_A": {"W": [2.05, 2.06, 2.07, 2.11, 2.11]}, "next_atom_beyond_those_A": 2.89, "Voronoi_volume_A3": 10.8, "Bader_charge_e": -1.3}, "over_the_lowest_form_eV": {"r²SCAN": 1.79}}, {"form": "G", "O": {"height_A": 1.09, "neighbours_A": {"W": [1.99, 2.0, 2.03, 2.24, 2.25]}, "next_atom_beyond_those_A": 2.77, "Voronoi_volume_A3": 10.8, "Bader_charge_e": -1.33}, "over_the_lowest_form_eV": {"r²SCAN": 1.87}}, {"form": "H", "O": {"height_A": 0.59, "neighbours_A": {"W": [2.03, 2.1, 2.18, 2.18, 2.55]}, "next_atom_beyond_those_A": 3.06, "Voronoi_volume_A3": 14.0, "Bader_charge_e": -1.25}, "host_atoms_well_off_their_sites": 2, "over_the_lowest_form_eV": {"r²SCAN": 2.01}}, {"form": "I", "O": {"height_A": 1.17, "neighbours_A": {"W": [2.02, 2.06, 2.06, 2.1]}, "next_atom_beyond_those_A": 3.04, "Voronoi_volume_A3": 12.7, "Bader_charge_e": -1.26}, "host_atoms_well_off_their_sites": 2, "over_the_lowest_form_eV": {"r²SCAN": 2.38}}], "lowest_form_over_the_lowest_state_of_O_here_eV": {"r²SCAN": 0.0, "PBEsol": 0.0, "RPBE": 0.0}, "main_hops": [{"hop": 1, "between_forms": ["D", "A"], "atoms_that_move_A": [["O", 1.04], ["W", 0.85]], "O_at_the_top": {"height_A": 0.49, "neighbours_A": {"W": [2.07, 2.08, 2.23, 2.25]}, "next_atom_beyond_those_A": 2.96, "Voronoi_volume_A3": 13.3, "Bader_charge_e": -1.25}, "top": "Its higher end, as no barrier was found between the two.", "top_over_its_two_ends_eV": {"r²SCAN": [0.0, 0.75]}, "top_over_the_lowest_form_eV": {"r²SCAN": 0.75}}, {"hop": 2, "between_forms": ["A", "D"], "atoms_that_move_A": [["O", 2.08]], "O_at_the_top": {"height_A": 0.23, "neighbours_A": {"W": [2.01, 2.01, 2.07]}, "next_atom_beyond_those_A": 2.52, "Voronoi_volume_A3": 13.4, "Bader_charge_e": -1.23}, "top_over_its_two_ends_eV": {"r²SCAN": [1.04, 0.29]}, "top_over_the_lowest_form_eV": {"r²SCAN": 1.04}}, {"hop": 3, "between_forms": ["C", "E"], "atoms_that_move_A": [["O", 1.51], ["W", 1.03]], "O_at_the_top": {"height_A": 0.92, "neighbours_A": {"W": [2.06, 2.07, 2.17, 2.42]}, "next_atom_beyond_those_A": 2.92, "Voronoi_volume_A3": 13.7, "Bader_charge_e": -1.24}, "top_over_its_two_ends_eV": {"r²SCAN": [0.7, 0.09]}, "top_over_the_lowest_form_eV": {"r²SCAN": 1.12}}, {"hop": 4, "between_forms": ["I", "F"], "atoms_that_move_A": [["W", 1.24], ["O", 0.91]], "O_at_the_top": {"height_A": 1.28, "neighbours_A": {"W": [2.0, 2.03, 2.03, 2.05]}, "next_atom_beyond_those_A": 2.81, "Voronoi_volume_A3": 12.0, "Bader_charge_e": -1.27}, "top_over_its_two_ends_eV": {"r²SCAN": [0.22, 0.81]}, "top_over_the_lowest_form_eV": {"r²SCAN": 2.61}}, {"hop": 5, "between_forms": ["G", "F"], "atoms_that_move_A": [["O", 2.16]], "O_at_the_top": {"height_A": 1.03, "neighbours_A": {"W": [2.0, 2.02, 2.02, 2.06]}, "next_atom_beyond_those_A": 2.62, "Voronoi_volume_A3": 10.7, "Bader_charge_e": -1.28}, "top_over_its_two_ends_eV": {"r²SCAN": [0.75, 0.83]}, "top_over_the_lowest_form_eV": {"r²SCAN": 2.62}}, {"hop": 6, "between_forms": ["H", "B"], "atoms_that_move_A": [["W", 2.72], ["W", 1.32]], "W_at_the_top": {"height_A": 0.14, "neighbours_A": {"O": [2.05], "W": [2.45, 2.48, 2.63, 2.67]}, "next_atom_beyond_those_A": 2.85, "Voronoi_volume_A3": 15.9, "Bader_charge_e": 0.19}, "top_over_its_two_ends_eV": {"r²SCAN": [0.94, 2.82]}, "top_over_the_lowest_form_eV": {"r²SCAN": 2.95}}, {"hop": 7, "between_forms": ["H", "I"], "atoms_that_move_A": [["O", 1.82], ["W", 1.37], ["W", 1.36], ["W", 0.93]], "O_at_the_top": {"height_A": 1.17, "neighbours_A": {"W": [1.94, 1.98, 2.11]}, "next_atom_beyond_those_A": 2.59, "Voronoi_volume_A3": 13.2, "Bader_charge_e": -1.2}, "top_over_its_two_ends_eV": {"r²SCAN": [1.53, 1.16]}, "top_over_the_lowest_form_eV": {"r²SCAN": 3.54}}], "lowest_route_along_[1-10]": {"hops_in_a_repeat": 7, "repeat_A": {"[1-10]": 4.48, "[33-1]": 0.0}, "highest_hop": 3, "migration_barrier_eV": {"r²SCAN": 1.12, "PBEsol": 0.97, "RPBE": 0.95}}, "lowest_route_along_[33-1]": {"hops_in_a_repeat": 6, "repeat_A": {"[1-10]": 0.0, "[33-1]": 6.91}, "highest_hop": 7, "migration_barrier_eV": {"r²SCAN": 3.54, "PBEsol": 3.33, "RPBE": 3.21}}}], "result": {"in the perfect crystal": {"carried_in_r²SCAN_by": "O as an interstitial", "activation_energy_eV": {"r²SCAN": 0.17, "PBEsol": 0.2, "RPBE": 0.21}}, "along [1-10]": {"carried_in_r²SCAN_by": "O as an interstitial", "activation_energy_eV": {"r²SCAN": 1.12, "PBEsol": 0.97, "RPBE": 0.95}}, "along [33-1]": {"carried_in_r²SCAN_by": "O as an interstitial", "activation_energy_eV": {"r²SCAN": 3.54, "PBEsol": 3.33, "RPBE": 3.21}}, "segregation_energy_eV_negative_if_bound": {"r²SCAN": -3.62, "PBEsol": -3.42, "RPBE": -3.33}, "easiest_top_over_the_lowest_state_in_the_perfect_crystal_eV": {"r²SCAN": -2.5, "PBEsol": -2.45, "RPBE": -2.37}, "easiest_direction_less_the_perfect_crystal_eV": {"r²SCAN": 0.95, "PBEsol": 0.76, "RPBE": 0.75}, "agreement": "The methods agree on the sign. In r²SCAN, PBEsol and RPBE the activation energy is higher along the boundary. They span 0.20 eV, or 21% of the largest.", "with_the_segregation_energy_counted": {"about": "That difference plus the segregation energy is the change in the activation energy of the flux of O, while it's dilute and in equilibrium with the perfect crystal. A strongly bound one soon fills its sites, and then gains less.", "easiest_direction_less_the_perfect_crystal_eV": {"r²SCAN": -2.66, "PBEsol": -2.65, "RPBE": -2.58}, "agreement": "The methods agree on the sign. In r²SCAN, PBEsol and RPBE that flux has a lower activation energy along the boundary. They span 0.08 eV, or 3% of the largest."}, "log10_rates": {"about": "The common logarithm of (kT/h) exp(−E/kT), per second, with that activation energy as E. The prefactor is assumed, and entropies and correlation are left out, so it may be off by a few powers of ten.", "at_100_C": {"easiest direction": {"r²SCAN": -2.2, "PBEsol": -0.2, "RPBE": 0.1, "spread": 2.3}, "perfect crystal": {"r²SCAN": 10.6, "PBEsol": 10.2, "RPBE": 10.1, "spread": 0.5}}, "at_400_C": {"easiest direction": {"r²SCAN": 4.8, "PBEsol": 5.9, "RPBE": 6.0, "spread": 1.2}, "perfect crystal": {"r²SCAN": 11.9, "PBEsol": 11.6, "RPBE": 11.6, "spread": 0.3}}}}, "structures": {"of": "O as an interstitial, at the boundary, relaxed in r²SCAN", "cell_A": [[4.4816, 6.9066, 0.0], [-4.4816, 6.9066, 0.0], [0.0, 0.0, 26.3751]], "boundary_at_z_A": 13.19, "symbols": "W W W W W W W W W W W W W W W W W W W W W W W W W W W W W W W W W W W W W W W W W W W W W W W W W W W W W W W W W W W W W W W W W W W W W W W W W W W W W W W W W W W W W W W W W W W W W W W W W W W W O", "lowest_form_A": [[3.36, 4.74, 0.91], [1.12, 0.14, 1.13], [3.36, 2.19, 1.66], [3.36, 4.65, 24.53], [1.12, 2.42, 25.36], [3.36, 0.31, 25.9], [1.12, 5.02, 25.92], [3.36, 11.64, 0.91], [1.12, 7.05, 1.13], [3.36, 9.09, 1.66], [3.36, 11.56, 24.53], [1.12, 9.33, 25.36], [3.36, 7.21, 25.9], [1.12, 11.92, 25.92], [1.12, 4.37, 2.3], [3.36, 6.62, 2.74], [1.12, 1.87, 3.22], [3.36, 4.03, 3.81], [1.12, 6.24, 4.27], [3.36, 1.51, 4.79], [1.12, 3.7, 5.31], [3.36, 5.88, 5.81], [1.12, 1.16, 6.32], [3.36, 3.34, 6.84], [1.12, 5.53, 7.36], [3.36, 0.8, 7.86], [1.12, 2.99, 8.35], [3.37, 5.17, 8.88], [1.13, 0.43, 9.4], [3.37, 2.64, 9.85], [1.11, 4.81, 10.44], [3.38, 6.96, 10.9], [1.12, 2.3, 11.34], [3.4, 4.47, 11.97], [1.07, 6.66, 12.62], [3.36, 1.94, 12.74], [1.11, 2.11, 14.14], [3.38, 6.74, 14.35], [1.1, 4.64, 14.99], [3.36, 2.5, 15.53], [1.12, 0.25, 15.96], [3.38, 5.01, 16.5], [1.11, 2.84, 17.06], [3.35, 0.64, 17.5], [1.11, 5.38, 18.04], [3.36, 3.2, 18.55], [1.12, 1.02, 19.05], [3.36, 5.75, 19.56], [1.12, 3.57, 20.08], [3.36, 1.39, 20.6], [1.12, 6.12, 21.1], [3.36, 3.92, 21.58], [1.12, 1.76, 22.14], [3.36, 6.5, 22.64], [1.12, 4.28, 23.08], [3.36, 2.12, 23.73], [1.12, 0.0, 24.17], [1.12, 11.28, 2.3], [3.36, 13.53, 2.74], [1.12, 8.77, 3.22], [3.36, 10.94, 3.81], [1.12, 13.15, 4.27], [3.36, 8.42, 4.79], [1.12, 10.6, 5.31], [3.36, 12.78, 5.82], [1.12, 8.06, 6.32], [3.36, 10.25, 6.84], [1.13, 12.43, 7.36], [3.36, 7.71, 7.86], [1.13, 9.9, 8.35], [3.36, 12.08, 8.9], [1.12, 7.34, 9.4], [3.37, 9.56, 9.86], [1.15, 11.73, 10.48], [3.36, 13.85, 10.96], [1.13, 9.21, 11.33], [3.36, 11.41, 12.12], [1.13, 13.53, 12.7], [3.36, 8.8, 12.74], [1.12, 9.02, 14.12], [3.37, 13.63, 14.29], [1.12, 11.59, 14.87], [3.35, 9.42, 15.53], [1.11, 7.18, 15.99], [3.34, 11.93, 16.46], [1.12, 9.76, 17.04], [3.36, 7.56, 17.5], [1.12, 12.29, 18.02], [3.35, 10.11, 18.55], [1.12, 7.93, 19.05], [3.36, 12.66, 19.56], [1.12, 10.48, 20.07], [3.36, 8.3, 20.6], [1.12, 13.03, 21.1], [3.36, 10.83, 21.58], [1.12, 8.66, 22.14], [3.36, 13.41, 22.64], [1.12, 11.19, 23.08], [3.36, 9.02, 23.73], [1.12, 6.91, 24.18], [2.28, 5.23, 13.47]], "top_of_the_easiest_route_A": [[3.36, 4.74, 0.91], [1.12, 0.14, 1.13], [3.36, 2.19, 1.66], [3.36, 4.65, 24.53], [1.12, 2.42, 25.36], [3.36, 0.31, 25.9], [1.12, 5.02, 25.92], [3.36, 11.64, 0.91], [1.12, 7.05, 1.13], [3.36, 9.09, 1.66], [3.36, 11.56, 24.53], [1.12, 9.33, 25.36], [3.36, 7.21, 25.9], [1.12, 11.92, 25.92], [1.12, 4.4, 2.31], [3.36, 6.65, 2.74], [1.12, 1.9, 3.22], [3.36, 4.08, 3.82], [1.12, 6.3, 4.28], [3.36, 1.58, 4.8], [1.12, 3.77, 5.33], [3.36, 5.96, 5.83], [1.12, 1.24, 6.33], [3.36, 3.44, 6.86], [1.12, 5.63, 7.38], [3.36, 0.91, 7.88], [1.12, 3.1, 8.39], [3.36, 5.3, 8.93], [1.12, 0.56, 9.43], [3.36, 2.78, 9.89], [1.13, 4.97, 10.5], [3.36, 7.11, 10.99], [1.13, 2.45, 11.41], [3.33, 4.65, 12.11], [1.1, 6.83, 12.5], [3.36, 2.07, 12.79], [1.16, 1.88, 14.21], [3.39, 6.73, 14.27], [0.5, 4.43, 14.22], [3.38, 2.34, 15.58], [1.11, 0.07, 15.97], [3.34, 4.9, 16.38], [1.14, 2.75, 17.02], [3.36, 0.53, 17.5], [1.12, 5.28, 17.99], [3.36, 3.13, 18.53], [1.12, 0.93, 19.03], [3.36, 5.67, 19.54], [1.12, 3.49, 20.06], [3.36, 1.33, 20.59], [1.12, 6.06, 21.08], [3.36, 3.87, 21.58], [1.12, 1.71, 22.13], [3.36, 6.46, 22.62], [1.12, 4.24, 23.08], [3.36, 2.1, 23.73], [1.12, -0.02, 24.16], [1.12, 11.31, 2.31], [3.36, 13.56, 2.74], [1.12, 8.81, 3.22], [3.36, 10.99, 3.82], [1.12, 13.21, 4.28], [3.36, 8.48, 4.8], [1.12, 10.68, 5.32], [3.36, 12.87, 5.83], [1.12, 8.15, 6.33], [3.36, 10.34, 6.86], [1.12, 12.53, 7.38], [3.36, 7.82, 7.89], [1.12, 10.01, 8.38], [3.36, 12.2, 8.91], [1.12, 7.48, 9.41], [3.36, 9.69, 9.89], [1.1, 11.87, 10.48], [3.35, 14.04, 10.95], [1.12, 9.38, 11.39], [3.34, 11.6, 12.03], [1.1, 13.61, 12.61], [3.38, 9.09, 12.83], [1.12, 8.85, 14.18], [3.42, 13.53, 14.26], [1.22, 11.44, 14.78], [3.38, 9.25, 15.6], [1.1, 7.03, 15.99], [3.35, 11.8, 16.45], [1.12, 9.65, 17.04], [3.36, 7.43, 17.5], [1.11, 12.18, 18.0], [3.36, 10.02, 18.55], [1.12, 7.85, 19.05], [3.36, 12.58, 19.56], [1.12, 10.4, 20.06], [3.36, 8.23, 20.59], [1.12, 12.96, 21.08], [3.36, 10.78, 21.58], [1.12, 8.62, 22.13], [3.36, 13.37, 22.62], [1.12, 11.15, 23.08], [3.36, 9.0, 23.73], [1.12, 6.89, 24.16], [2.52, 4.85, 14.11]]}, "run_times": ["search for forms and paths on the learned potential PET-MAD, 25 runs (100 to 129 atoms): 2 to 1,031 s each on 8 vCPUs (AMD EPYC, Intel Xeon).", "search for forms and paths on the learned potential PET-MAD (101 atoms): 3,245 s on 16 vCPUs (AMD EPYC).", "force constants on the learned potential PET-MAD, from which DFT's optimiser starts, 11 runs (100 to 101 atoms): 27 to 73 s each on 8 vCPUs (AMD EPYC, Intel Xeon).", "r²SCAN relaxations of forms, paths and saddles in the DFT code, 20 runs (100 to 101 atoms): 13 to 114 s each on one H100.", "r²SCAN single point, with a search for lower electronic states, in the DFT code, 20 runs (100 to 129 atoms): 36 to 54 s each on one H100.", "PBEsol stresses of the perfect crystal, for its lattice, in the DFT code (1 atoms): 4 s on 16 vCPUs (AMD EPYC).", "PBEsol single point, with a search for lower electronic states, in the DFT code, 8 runs (100 to 129 atoms): 16 to 27 s each on one H100.", "RPBE stresses of the perfect crystal, for its lattice, in the DFT code (1 atoms): 5 s on 16 vCPUs (AMD EPYC).", "RPBE single point, with a search for lower electronic states, in the DFT code, 8 runs (100 to 129 atoms): 16 to 23 s each on one H100.", "r²SCAN relaxations of forms, paths and saddles in the DFT code, 14 runs (128 to 129 atoms): 127 to 3,894 s each on 8 vCPUs (AMD EPYC, AMD EPYC 9755, Intel Xeon).", "r²SCAN single point, with a search for lower electronic states, in the DFT code (128 atoms): 533 s on 16 vCPUs (AMD EPYC).", "PBEsol single point, with a search for lower electronic states, in the DFT code (128 atoms): 125 s on 16 vCPUs (AMD EPYC).", "RPBE single point, with a search for lower electronic states, in the DFT code (128 atoms): 130 s on 16 vCPUs (AMD EPYC)."]}